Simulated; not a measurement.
{"formula": "Ta4Pd2N", "space_group": "Fd-3m", "property": "orbital make-up of the electronic states", "method": {"name": "r²SCAN, with Löwdin's projections of the states", "program": "our DFT code", "known_error": "In our tests on 61 crystals, our DFT code and VASP agreed within 0.05 eV on a centre and 1 point on a share nine times in ten, but another choice of orbitals often changes a share by 10 to 60% of itself, and typically moves a centre by 0.1 eV, or by 0.3 for an early metal's d and 0.7 for a metal's p."}, "notes": ["Our DFT code projects the states on free atoms' orbitals, made orthogonal by Löwdin's method, and our own script averages over energy, so counts and shares are approximate.", "A shell's centre is the mean energy of the middle 80% of its filled states, over all its element's atoms, and its marks are the means around their 10% and 90% points. Its count includes its share of the bonds, so a formally empty shell has one too.", "What a shell has below the lowest energy that is counted, as in the 2s bands of N, O and F, is left out, so its count can be short.", "Energies are from the Fermi level, and states are counted down to −12 eV. A shell may have gaps between its marks, so its centre is a mean and needn't be a level. Weight in a distant band can pull a mark far out, and the centre too.", "Densities of states are of both spins, and are converged to about 5%, except beside narrow peaks and in dips. Those at the Fermi level are averaged over about 0.1 eV, so beside a steep edge they take in its tail.", "The rest of the states lies in shells that aren't named, such as most elements' outer s, or in no orbital, as between the atoms. Most metals' empty p shells aren't projected on, so their neighbours' counts and shares take in part of that weight.", "These states are calculated without spin–orbit coupling, which would split Ta 5d."], "structure": {"origin_choice": 2, "cell": {"a": 11.894}, "sites": [["Ta", "16c", 0, 0, 0], ["Ta", "48f", 0.4458, 0.125, 0.125], ["Pd", "32e", 0.2086, 0.2086, 0.2086], ["N", "16d", 0.5, 0.5, 0.5]], "relaxed_in": "r²SCAN", "starting_structure": "a guess, made by putting other elements into another crystal's structure, and relaxing or resizing it with learned potentials"}, "values": {"filled_shells": {"Ta 5d": {"electrons_per_atom": 3.8, "centre_eV": -2.6, "lower_mark_eV": -6.1, "upper_mark_eV": -0.4}, "Pd 4d": {"electrons_per_atom": 9.1, "centre_eV": -4.28, "lower_mark_eV": -5.7, "upper_mark_eV": -2.1}, "N 2p": {"electrons_per_atom": 4.1, "centre_eV": -6.27, "lower_mark_eV": -7.7, "upper_mark_eV": -4.1}}, "states_at_the_fermi_level_per_eV_per_atom": 0.53, "mean_states_per_eV_per_atom_in_ranges_from_the_fermi_level": {"−1.5 to 0 eV": 0.77, "−0.3 to 0 eV": 0.6, "0 to 0.3 eV": 0.47, "0 to 1.5 eV": 0.42}, "shares_at_the_fermi_level_percent": {"Ta 5d": 73, "Pd 4d": 17, "N 2p": 2, "the rest": 8}, "states_at_the_fermi_level_per_eV_per_atom_of_its_element": {"Ta 5d": 0.67, "Pd 4d": 0.31, "N 2p": 0.076}}, "ground_state": {"method": "r²SCAN", "program": "our DFT code", "energy_above_hull_meV_per_atom": 40, "magnetic_order": "none"}, "notes_on_the_results": {"notes": ["Within 1.5 eV of the Fermi level the density of states, per eV and atom and averaged over about 0.1 eV, is highest (1.37) at −0.45 eV. It stays above half of that from −0.62 to −0.23 eV. Within 1.5 eV of the Fermi level it is lowest (0.17) at +0.35 eV."]}, "run_times": {"this_property": ["Our DFT code, r²SCAN single point with density of states (28 atoms, 5×5×5 k-mesh, 10×10×10 k-mesh for the density of states): 99 s on 16 vCPUs (Intel Xeon)."]}}